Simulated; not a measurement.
{"series": "Single impacts of Ar at 15 eV on bare faces of the class: metal, along the normal, aimed at a point 0.1 Å from the highest atom of the first element in the host's formula", "what_changes": "the material or face, and with it the cell", "about": "These values are gathered from the members' own records, and the series may have further members that aren't given here. A pair of members is compared in the methods that have both. The methods disagree on it if two put it in opposite orders, each by more than any stated margin, and it's otherwise too close to tell if one is within that margin. Signs are counted likewise. A percentage is null where the mean size is within the margin. Agreement between methods doesn't show that they're right.", "quantities": [{"quantity": "the share of its energy that the projectile takes away, in %", "methods_and_checks": ["Each value is from one trajectory of a neutral atom into a slab at rest, by Born–Oppenheimer dynamics in VASP in the functional that is named. In r²SCAN this method passed our check against measured scattering and trapping of noble gases on Pt and W, which doesn't test damage or sputtering. The periodic cells are small, which can change what leaves and the damage. Such cells were tested against much larger ones with Ar, on a learned potential. Where either cell lost an atom off its top, both lost as many in about 70%. The counts of broken bonds differed by 28% of their mean. Bonds are judged by distance."], "members": [{"member": "bare Cu(111)", "note": "In r²SCAN: The Ar is reflected, and keeps 2.47 eV (16.5% of its energy). Nothing else leaves within 193 fs. No bond is left broken or new.", "r²SCAN": 16.5, "PBEsol": 15.5, "RPBE": 17.8}, {"member": "bare Mo(110)", "note": "In r²SCAN: The Ar is reflected, and keeps 4.43 eV (29.6% of its energy). Nothing else leaves within 310 fs. No bond is left broken or new.", "r²SCAN": 29.6, "PBEsol": 28.4, "RPBE": 31.0}, {"member": "bare Ru(0001)", "note": "In r²SCAN: The Ar is reflected, and keeps 4.69 eV (31.2% of its energy). Nothing else leaves within 156 fs. No bond is left broken or new.", "r²SCAN": 31.2}, {"member": "bare W(110)", "note": "In r²SCAN: The Ar is reflected, and keeps 8.09 eV (53.9% of its energy). Nothing else leaves within 169 fs. No bond is left broken or new.", "r²SCAN": 53.9}], "agreement": {"margin": 1.0, "all methods": {"on_each_member's_sign": {"agree": 2, "disagree": 0}, "on_each_pair's_order": {"agree": 1, "disagree": 0}}, "PBEsol against r²SCAN": {"on_each_member's_sign": {"agree": 2, "disagree": 0}, "on_each_pair's_order": {"agree": 1, "disagree": 0}, "mean_difference": -1.1, "mean_absolute_difference_as_percent_of_the_mean_size": 4.8, "mean_absolute_difference_in_changes_between_members_as_percent_of_their_mean_size": 1.5}, "RPBE against r²SCAN": {"on_each_member's_sign": {"agree": 2, "disagree": 0}, "on_each_pair's_order": {"agree": 1, "disagree": 0}, "mean_difference": 1.35, "mean_absolute_difference_as_percent_of_the_mean_size": 5.9, "mean_absolute_difference_in_changes_between_members_as_percent_of_their_mean_size": 0.8}}}, {"quantity": "the projectile's greatest depth beneath the host's highest atom, in Å", "methods_and_checks": ["Each value is from one trajectory of a neutral atom into a slab at rest, by Born–Oppenheimer dynamics in VASP in the functional that is named. In r²SCAN this method passed our check against measured scattering and trapping of noble gases on Pt and W, which doesn't test damage or sputtering."], "members": [{"member": "bare Cu(111)", "r²SCAN": -1.34, "PBEsol": -1.34, "RPBE": -1.34}, {"member": "bare Mo(110)", "r²SCAN": -1.54, "PBEsol": -1.53, "RPBE": -1.55}, {"member": "bare Ru(0001)", "r²SCAN": -1.5}, {"member": "bare W(110)", "r²SCAN": -1.59}], "agreement": {"margin": 0.1, "all methods": {"on_each_member's_sign": {"agree": 2, "disagree": 0}, "on_each_pair's_order": {"agree": 1, "disagree": 0}}, "PBEsol against r²SCAN": {"on_each_member's_sign": {"agree": 2, "disagree": 0}, "on_each_pair's_order": {"agree": 1, "disagree": 0}, "mean_difference": 0.005, "mean_absolute_difference_as_percent_of_the_mean_size": 0.3, "mean_absolute_difference_in_changes_between_members_as_percent_of_their_mean_size": 5.0}, "RPBE against r²SCAN": {"on_each_member's_sign": {"agree": 2, "disagree": 0}, "on_each_pair's_order": {"agree": 1, "disagree": 0}, "mean_difference": -0.005, "mean_absolute_difference_as_percent_of_the_mean_size": 0.3, "mean_absolute_difference_in_changes_between_members_as_percent_of_their_mean_size": 5.0}}}, {"quantity": "the greatest kinetic energy of any of the slab's atoms, in eV", "methods_and_checks": ["Each value is from one trajectory of a neutral atom into a slab at rest, by Born–Oppenheimer dynamics in VASP in the functional that is named. In r²SCAN this method passed our check against measured scattering and trapping of noble gases on Pt and W, which doesn't test damage or sputtering."], "members": [{"member": "bare Cu(111)", "r²SCAN": 10.04, "PBEsol": 10.23, "RPBE": 9.93}, {"member": "bare Mo(110)", "r²SCAN": 8.71, "PBEsol": 8.93, "RPBE": 8.45}, {"member": "bare Ru(0001)", "r²SCAN": 8.18}, {"member": "bare W(110)", "r²SCAN": 6.08}], "agreement": {"margin": 0.2, "all methods": {"on_each_member's_sign": {"agree": 2, "disagree": 0}, "on_each_pair's_order": {"agree": 1, "disagree": 0}}, "PBEsol against r²SCAN": {"on_each_member's_sign": {"agree": 2, "disagree": 0}, "on_each_pair's_order": {"agree": 1, "disagree": 0}, "mean_difference": 0.205, "mean_absolute_difference_as_percent_of_the_mean_size": 2.2, "mean_absolute_difference_in_changes_between_members_as_percent_of_their_mean_size": 2.3}, "RPBE against r²SCAN": {"on_each_member's_sign": {"agree": 2, "disagree": 0}, "on_each_pair's_order": {"agree": 1, "disagree": 0}, "mean_difference": -0.185, "mean_absolute_difference_as_percent_of_the_mean_size": 2.0, "mean_absolute_difference_in_changes_between_members_as_percent_of_their_mean_size": 11.3}}}, {"quantity": "the potential energy at the step with the greatest force on the projectile, in eV", "methods_and_checks": ["Single points in VASP on structures from one r²SCAN trajectory for each member, counted from the slab at rest and the projectile far away. All the methods share those structures, and what an impact leaves is partly chance, so their agreement doesn't make a jump between members a trend. No such energy has been checked against a measurement."], "members": [{"member": "bare Cu(111)", "r²SCAN": 10.05, "r²SCAN+rVV10": 9.85, "PBEsol": 9.57, "RPBE": 10.97}, {"member": "bare Mo(110)", "r²SCAN": 11.45, "r²SCAN+rVV10": 11.25, "PBEsol": 10.67, "RPBE": 11.94}, {"member": "bare Ru(0001)", "r²SCAN": 11.46, "r²SCAN+rVV10": 11.24, "PBEsol": 10.82, "RPBE": 12.18}, {"member": "bare W(110)", "r²SCAN": 13.02, "r²SCAN+rVV10": 12.82, "PBEsol": 12.28, "RPBE": 13.64}], "agreement": {"margin": 0.2, "all methods": {"on_each_member's_sign": {"agree": 4, "disagree": 0}, "on_each_pair's_order": {"agree": 5, "disagree": 0, "too_close_to_tell": 1}}, "r²SCAN+rVV10 against r²SCAN": {"on_each_member's_sign": {"agree": 4, "disagree": 0}, "on_each_pair's_order": {"agree": 5, "disagree": 0, "too_close_to_tell": 1}, "mean_difference": -0.205, "mean_absolute_difference_as_percent_of_the_mean_size": 1.8, "mean_absolute_difference_in_changes_between_members_as_percent_of_their_mean_size": 0.7}, "PBEsol against r²SCAN": {"on_each_member's_sign": {"agree": 4, "disagree": 0}, "on_each_pair's_order": {"agree": 5, "disagree": 0, "too_close_to_tell": 1}, "mean_difference": -0.66, "mean_absolute_difference_as_percent_of_the_mean_size": 5.7, "mean_absolute_difference_in_changes_between_members_as_percent_of_their_mean_size": 11.2}, "RPBE against r²SCAN": {"on_each_member's_sign": {"agree": 4, "disagree": 0}, "on_each_pair's_order": {"agree": 5, "disagree": 0, "too_close_to_tell": 1}, "mean_difference": 0.688, "mean_absolute_difference_as_percent_of_the_mean_size": 6.0, "mean_absolute_difference_in_changes_between_members_as_percent_of_their_mean_size": 15.6}}}]}